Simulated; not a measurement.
{"formula": "Ce2NiO2Se2", "space_group": "P-4m2", "property": "Bader charges", "method": {"name": "r²SCAN, with Bader's analysis of the density", "program": "our DFT code", "known_error": "In our tests on over 100 crystals, our DFT code's and VASP's mean charges of an element differed by 0.01 e in the median, and by about 0.3 e at most, in perchlorates, where our DFT code's match a calculation with all the electrons."}, "notes": ["A Bader charge is not an oxidation state: in a salt it's usually smaller, and in an alloy it also counts how the atoms share the space.", "Our own script averages the atoms' charges, and gives any maximum of the density on a bond between two like atoms of a non-metal or metalloid to those atoms.", "Electrons between the atoms, as in an electride, count as an atom's unless the density has a maximum there.", "The remaining notes are on the crystal's structure and ground state.", "r²SCAN leaves the 4f electron of trivalent Ce at the Fermi level, which can make an insulator a metal. A partly filled 4f shell has several states in r²SCAN, and a calculation can end in one that is up to 0.1 eV per atom above the lowest.", "Without a U, r²SCAN can turn an insulating sulfide or selenide with moments into a metal, as r²SCAN did GaV₄S₈ in our tests, though most such metals had no gap in HSE06 either.", "r²SCAN can give a metal moments that are too large, or that the real one lacks, and can choose the wrong order."], "values": {"mean_charges_e": {"Ce": 2.08, "Ni": 0.26, "O": -1.28, "Se": -0.93}, "mean_basin_volumes_Å3": {"Ce": 17.5, "Ni": 13.0, "O": 11.9, "Se": 26.3}}, "structure": {"cell": {"a": 3.979, "c": 7.854}, "sites": [["Ce", "2g", 0, 0.5, 0.3419], ["Ni", "1a", 0, 0, 0], ["O", "1c", 0.5, 0.5, 0.5], ["O", "1d", 0, 0, 0.5], ["Se", "2g", 0, 0.5, 0.8448]], "relaxed_in": "r²SCAN", "starting_structure": "a guess, made by putting other elements into another crystal's structure, and relaxing or resizing it with learned potentials"}, "ground_state": {"method": "r²SCAN", "program": "our DFT code", "energy_above_hull_meV_per_atom": 0, "magnetic_order": "ferrimagnetic", "kind_of_order_is_decided_in_this_method": false}, "run_times": {"this_property": ["Our DFT code, r²SCAN single point with Bader charges (7 atoms, 784 k-points, spin-polarised): 3.1 min on 4 vCPUs (Intel Xeon)."]}}